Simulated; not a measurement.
{"film": "amorphous SnO₂", "defect": "an oxygen vacancy", "series": "Oxygen vacancies in amorphous SnO₂, from site to site", "method": "Plane-wave PAW DFT in our DFT code, at the one k-point (¼, ¼, ¼) and at the film's own fixed lattice. r²SCAN found the structures, with the middle of a smooth cutoff at 330 eV in the searches and then at 540 eV. HSE06, DD-PBE0 and HISS are single points at those structures, at 510 eV. DD-PBE0 has 1/ε∞ = 0.259 of exact exchange, by the film's calculated ε∞, and HISS is a double range-separated hybrid. An even number of electrons was relaxed without spin, and then tested for a lower magnetic state in r²SCAN, but in the hybrids only at saddles with a narrow gap. \"HSE06, relaxed\" is no single point, but has each structure converged again in HSE06. At each charge DFT relaxed starting structures about the site, and for a full shell that stayed there a learned potential proposed more. The lowest form at the site was taken, which needn't be the lowest in the cell. Where hops were searched, it then settled, step by step, into any lower minimum that it reaches with its electrons kept, either over less than 0.2 eV or, if that minimum is no hop away, by a way no higher than its lowest hop. Values are for the settled form unless they say otherwise. A vacancy lies at that O site of the perfect film which is left over when all O are matched to those by the least movement, so it can move while trapped electrons stay on some of the same metals. An ionised one often settles at another site, and its main level then includes that move. Annealing, which wasn't done, would let an ionised one find lower sites and the glass close up further about it, and so raise its levels. Where no other start held two electrons, some moved metals or an O by 1 to 3 Å to make room for them, and how fast such a form arises is unknown. A hop moves an O or H by over 1.5 Å to another site, or changes what an H is bonded to. It keeps any trapped electrons at every minimum and saddle on its way, and in r²SCAN has a barrier back of at least 0.15 eV. Its barrier is r²SCAN's highest saddle over the start, with no zero-point energy or correction for images. Where it has several, those within 0.1 eV of that one were tested too, and some lower ones, as where its prefactor is large. Its rate adds the waiting time over any of them that lengthens the wait by a quarter or more in some method. An untested one may still be the slowest. A rate is along that one way, and counts no time in any minimum but the start. A hop's end may fall further. A single hop may be undone, so these aren't the activation energies of diffusion. Climbing-image nudged elastic bands (NEBs) ran towards the likeliest neighbouring minima. A saddle was sought at each hump, and any that converged was relaxed down both sides, until saddles, or NEBs with no hump, joined the two ends, or a few rounds had run. The lowest hops found are given, with each sort of end in turn. Rates are from harmonic transition-state theory with quantum modes and no thermal expansion, times Skodje and Truhlar's tunnelling factor for a parabolic barrier. A prefactor is one saddle's rate divided by exp(−barrier/kT), so it includes the zero-point energy, which the barrier leaves out. Every method's rate has r²SCAN's prefactor, in which any other mode within 15 cm⁻¹ of zero counts as 15. The modes are the whole cell's, at the lower cutoff. Structures and charges are r²SCAN's. A metal counts as bonded to O and to H within 2.6 and 2.35 Å for Sn. A bond to O is broken or made if it passes that by 0.15 Å on both sides. Coordinates are in Å from the O, the vacant site, the H or the middle of two H.", "film's_making": "The film is modelled by 6 cubic and periodic cells of 156 atoms, with no surface and no hydrogen of their own. They're fully oxidised (Sn at +4), so no cation dopes them, and they have no carriers. A learned potential cooled each from a melt, at 30 K/ps from 1,900 to 700 K, at no pressure. r²SCAN relaxed the cells to zero pressure, though a cube keeps a shear stress, mostly of 1 to 2 GPa, and aged them: it put a vacancy (neutral, and +2) or a proton at each O, or a hydride beside each metal atom, relaxed, undid that and relaxed again, and kept forms that were over 0.04 eV lower with no O–O or metal–metal bond. A wider search can still find lower ones. A sputtered or ALD film isn't made so, and its structure may differ.", "known_errors": "A random sample of defects was repeated, across some tens of amorphous oxides of In or Sn with various other cations. At the same structures, 55 r²SCAN barriers differed in VASP by 0.04 eV (root mean square; 5% of their mean). Against the RPA at the same structures, 227 barriers differed by 14% of their mean in r²SCAN, 8% in HSE06, 7% in DD-PBE0 and 18% in HISS (root mean squares). On average r²SCAN's were 7% lower, and HISS's 7% higher. The following tests are of the same methods in amorphous In–Ga–Zn oxides, and not in this film. At 34 sites r²SCAN's search was repeated with twice the effort and another seed. Of their 50 lowest barriers, 37 stayed within 0.05 eV. The rest moved by a median of 24%, and three several-fold, mostly as the defect began in another form. At the full cutoff and with opposite finite differences, 12 hops' r²SCAN prefactors moved by 0.08 of a decade (root mean square; 20%), but the harmonic approximation itself wasn't tested. Converged again in cells eight times as large, in r²SCAN at the lower cutoff, 61 barriers moved by 0.10 eV (root mean square; 12% of their mean), and most where the defect rearranges the film widely. Nine more had saddles whose filled level lay over r²SCAN's conduction edge or within 0.3 eV of it, and at least four of those ionised. Even with their electrons kept at the defect, the nine fell by 25% on average (17% in HSE06 at those structures), and two by over 75%. ", "lab_check": "Nothing that this method gives for defects in this film has been checked against measurements. Against six measured amorphous oxides with Sn or Mg, HSE06's gaps were on average 31% too narrow, and HISS's and DD-PBE0's 12 and 15% off (root mean squares). What follows is of the same method in oxides of In, Ga and Zn alone. We found no measured barrier or rate that is known to be this defect's, so these values are unchecked. Models of films' anneals and transistors' drift that were built on like calculations have missed their tests against measurements.", "cell": {"atoms": "Sn52 O104", "side_Å": 12.57, "film's_density_g/cm³": 6.41}, "site": "cell 5, site 114 (Sn3), an O that was chosen at random, apart from its cell's others", "charges": [{"charge": "+2", "start": {"vacant_O_site_in_the_perfect_film,_which_isn't_the_chosen_one": {"its_metals_(and_how_many_O_each_has)": "Sn at 2.12 Å (6 O), Sn at 2.18 Å (6 O), Sn at 2.21 Å (6 O), Sn at 2.52 Å (6 O)", "Bader_charge_e": -1.3, "electron's_potential_energy_over_the_mean_at_O_eV": 0.35}}, "search": "30 relaxations at neighbouring places, 43 NEBs and 44 saddles", "hops": [{"hop": "the vacancy moves", "saddles_on_the_way": 3, "film's_change": {"furthest_move": "O by 3.05 Å", "move_over_0.5_Å": "5 O and 2 Sn", "bonds_broken": "6 Sn–O", "bonds_made": "8 Sn–O"}, "saddle": {"its_unstable_mode_moves_most": "O", "moving_O's_metals": "Sn at 1.94 Å (5 O), Sn at 2.04 Å (6 O)", "atoms_within_3.5_Å_of_the_moving_O_xyz": "O 0.00 0.00 0.00; Sn -0.87 -0.71 1.59; Sn 1.34 1.11 -1.07; O 0.99 -0.53 -2.37; O -2.66 -0.34 0.75; O 2.77 0.61 0.31; O -1.97 -1.48 -1.62; Sn -2.81 0.29 -1.23; O 1.34 2.80 0.48; O -1.52 1.09 2.58; O 0.25 2.50 -2.01; O -0.58 -3.29 -0.31; O 0.05 -0.83 3.32", "imaginary_wavenumber_cm⁻¹": 76}, "end": {"metals_about_the_emptied_site": "Sn3"}, "end_over_the_start_eV": {"r²SCAN": 0.22, "HSE06": 0.25, "DD-PBE0": 0.24, "HISS": 0.23, "HSE06, relaxed": 0.21}, "barrier_eV": {"r²SCAN": 0.93, "HSE06": 0.94, "DD-PBE0": 0.94, "HISS": 0.9, "HSE06, relaxed": 0.92}, "barrier's_range_across_methods": {"eV": 0.04, "percent_of_their_mean": 4}, "zero-point_change_eV": -0.02, "other_saddles_that_slow_it": [{"over_r²SCAN's_highest_eV": {"r²SCAN": -0.02, "HSE06": 0.03, "DD-PBE0": 0.04, "HISS": 0.11}, "imaginary_wavenumber_cm⁻¹": 66, "zero-point_change_eV": -0.03, "prefactor_THz": {"100 °C": 23.0, "250 °C": 21.0, "400 °C": 21.0}}], "rates": {"100 °C": {"prefactor_THz": 18.0, "log10_of_the_rate_per_second": {"r²SCAN": 0.6, "HSE06": 0.0, "DD-PBE0": 0.0, "HISS": -0.4, "HSE06, relaxed": 0.3}, "range_in_decades": 1.0}, "250 °C": {"prefactor_THz": 18.0, "log10_of_the_rate_per_second": {"r²SCAN": 4.1, "HSE06": 3.8, "DD-PBE0": 3.7, "HISS": 3.5, "HSE06, relaxed": 3.9}, "range_in_decades": 0.6}, "400 °C": {"prefactor_THz": 18.0, "log10_of_the_rate_per_second": {"r²SCAN": 6.1, "HSE06": 5.8, "DD-PBE0": 5.8, "HISS": 5.6, "HSE06, relaxed": 5.9}, "range_in_decades": 0.5}}, "notes": ["Its rates count the other saddle given too, while the barrier and the prefactor beside them are those of r²SCAN's highest alone. A height over it is from single points at both saddles, as the search left them, with spin tested only at a narrow gap. Relaxed HSE06 takes HSE06's."]}, {"hop": "the vacancy moves", "saddles_on_the_way": 2, "film's_change": {"furthest_move": "O by 1.87 Å", "move_over_0.5_Å": "2 O and 1 Sn", "bonds_broken": "4 Sn–O", "bonds_made": "4 Sn–O"}, "saddle": {"its_unstable_mode_moves_most": "O", "moving_O's_metals": "Sn at 2.01 Å (6 O), Sn at 2.10 Å (6 O)", "atoms_within_3.5_Å_of_the_moving_O_xyz": "O 0.00 0.00 0.00; Sn 0.14 1.03 -1.72; Sn -1.38 -1.17 1.07; O -2.66 0.38 0.73; O -0.40 -0.41 2.77; O -0.16 -0.98 -2.66; O -0.62 2.74 -0.41; O 2.41 -0.73 1.44; O -0.32 -2.85 0.48; O 1.91 -1.98 -1.32; Sn 0.03 -2.71 -1.56; O -1.84 1.31 -2.16; Sn 0.27 2.83 1.33; O 1.94 0.69 -2.48; Sn 2.93 1.15 0.82; O 1.65 1.66 2.38", "imaginary_wavenumber_cm⁻¹": 67}, "end": {"metals_about_the_emptied_site": "Sn3"}, "end_over_the_start_eV": {"r²SCAN": 0.82, "HSE06": 0.92, "DD-PBE0": 0.93, "HISS": 1.03, "HSE06, relaxed": 0.91}, "barrier_eV": {"r²SCAN": 1.03, "HSE06": 1.13, "DD-PBE0": 1.14, "HISS": 1.25, "HSE06, relaxed": 1.12}, "barrier's_range_across_methods": {"eV": 0.23, "percent_of_their_mean": 20}, "zero-point_change_eV": -0.05, "rates": {"100 °C": {"prefactor_THz": 40.0, "log10_of_the_rate_per_second": {"r²SCAN": -0.3, "HSE06": -1.7, "DD-PBE0": -1.8, "HISS": -3.3, "HSE06, relaxed": -1.5}, "range_in_decades": 3.0}, "250 °C": {"prefactor_THz": 34.0, "log10_of_the_rate_per_second": {"r²SCAN": 3.6, "HSE06": 2.6, "DD-PBE0": 2.6, "HISS": 1.4, "HSE06, relaxed": 2.7}, "range_in_decades": 2.2}, "400 °C": {"prefactor_THz": 32.0, "log10_of_the_rate_per_second": {"r²SCAN": 5.8, "HSE06": 5.0, "DD-PBE0": 5.0, "HISS": 4.1, "HSE06, relaxed": 5.1}, "range_in_decades": 1.7}}}, {"hop": "the vacancy moves", "saddles_on_the_way": 3, "film's_change": {"furthest_move": "O by 2.48 Å", "move_over_0.5_Å": "6 O and 2 Sn", "bonds_broken": "7 Sn–O", "bonds_made": "8 Sn–O"}, "saddle": {"its_unstable_mode_moves_most": "O", "moving_O's_metals": "Sn at 2.00 Å (5 O), Sn at 2.22 Å (6 O), Sn at 2.53 Å (6 O), Sn at 2.59 Å (6 O)", "atoms_within_3.5_Å_of_the_moving_O_xyz": "O 0.00 0.00 0.00; Sn -1.36 -1.46 0.00; Sn 2.17 -0.25 -0.38; O 1.75 1.74 0.34; Sn 0.97 1.09 2.07; Sn 0.11 1.57 -2.06; O 2.07 -0.57 1.69; O -2.82 -0.01 -0.03; O -0.05 -2.62 1.17; O 1.86 0.68 -2.10; O -1.60 2.08 -1.31; O -0.63 2.37 1.80; Sn -2.30 1.97 0.51; O -1.07 -2.42 -1.67; O 2.16 -2.16 -0.82", "imaginary_wavenumber_cm⁻¹": 94}, "end": {"metals_about_the_emptied_site": "Sn3"}, "end_over_the_start_eV": {"r²SCAN": 0.96, "HSE06": 1.17, "DD-PBE0": 1.19, "HISS": 1.43, "HSE06, relaxed": 1.16}, "barrier_eV": {"r²SCAN": 1.13, "HSE06": 1.28, "DD-PBE0": 1.3, "HISS": 1.49, "HSE06, relaxed": 1.27}, "barrier's_range_across_methods": {"eV": 0.36, "percent_of_their_mean": 28}, "zero-point_change_eV": -0.06, "rates": {"100 °C": {"prefactor_THz": 47.0, "log10_of_the_rate_per_second": {"r²SCAN": -1.6, "HSE06": -3.7, "DD-PBE0": -3.9, "HISS": -6.4, "HSE06, relaxed": -3.5}, "range_in_decades": 4.8}, "250 °C": {"prefactor_THz": 37.0, "log10_of_the_rate_per_second": {"r²SCAN": 2.7, "HSE06": 1.2, "DD-PBE0": 1.1, "HISS": -0.8, "HSE06, relaxed": 1.3}, "range_in_decades": 3.4}, "400 °C": {"prefactor_THz": 33.0, "log10_of_the_rate_per_second": {"r²SCAN": 5.1, "HSE06": 3.9, "DD-PBE0": 3.8, "HISS": 2.4, "HSE06, relaxed": 4.0}, "range_in_decades": 2.7}}}]}, {"charge": "0", "start": {"vacant_O_site_in_the_perfect_film": {"its_metals_(and_how_many_O_each_has)": "Sn at 1.99 Å (6 O), Sn at 2.06 Å (6 O), Sn at 2.18 Å (6 O)", "Bader_charge_e": -1.3, "electron's_potential_energy_over_the_mean_at_O_eV": -0.01}, "trapped_electrons": {"of_the_highest_filled_level": "Sn with 5 O has 20% (and gains 0.74 e), Sn with 5 O has 11% (and gains 0.41 e)", "closest_of_those_metals": "Sn–Sn at 2.93 Å, against 3.45 in the perfect film"}}, "search": "14 relaxations at neighbouring places, 12 NEBs and 14 saddles", "ionising": "It can give electrons to the conduction band. In r²SCAN the lowest such way found has its top 0.38 eV over the start. That is only an upper bound, and has no rate, since the band lies well over its true edge at this k-point.", "hops": "None with a converged saddle and its electrons trapped all the way was found within about 3.5 eV, which doesn't show that there is none.", "notes": ["The search went on past any minimum in which its electrons stayed on the same two metals, or in the same lone pair of a Sn, Sb or Ge, and counted that as its own site."]}], "note_on_the_runs": "A run of rough relaxations has up to four, with the time of all and the steps of the longest.", "run_times": ["rough r²SCAN relaxations of a search, in our DFT code, 15 runs (155 atoms): 328 to 2,485 s each on 4 vCPUs (AMD EPYC, Intel Xeon).", "rough r²SCAN bands, with their saddles and descents, in our DFT code, 55 runs (155 atoms): 148 to 5,213 s each on 4 vCPUs (AMD EPYC, Intel Xeon).", "r²SCAN saddle search and single point, in our DFT code, 5 runs (155 atoms): 239 to 639 s each on 8 vCPUs (AMD EPYC, Intel Xeon).", "single points in HSE06, DD-PBE0, HISS, with the search for lower states, in our DFT code, 6 runs (155 atoms): 34 to 58 s each on one H100.", "HSE06 saddle search and single point, in our DFT code, 3 runs (155 atoms): 26 to 44 s each on one H100.", "r²SCAN relaxation and single point, in our DFT code, 3 runs (155 atoms): 159 to 563 s each on 8 vCPUs (AMD EPYC, Intel Xeon).", "HSE06 relaxation and single point, in our DFT code, 3 runs (155 atoms): 19 to 32 s each on one H100.", "the whole cell's rough r²SCAN force constants, by finite differences, in our DFT code, 5 runs (155 atoms): 141 to 179 s each on one H100.", "single points in r²SCAN, HSE06, DD-PBE0, HISS, with the search for lower states, in our DFT code, 2 runs (155 atoms): 34 to 37 s each on one H100."]}